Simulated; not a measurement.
{"reaction": "Ru(C2H5)Cp(CO) + Cl2 → Ru(C2H5)CpCl2(CO)", "what": "Oxidative addition in the gas: the metal inserts into the Cl–Cl bond of Cl2.", "abbreviations": {"Cp": "cyclopentadienyl, C5H5"}, "about": "One reaction of two uncharged molecules in the gas. The first is a precursor for atomic layer or chemical vapour deposition, a fragment of one or the product of its earlier exchanges, and the other a co-reactant, etchant, by-product or radical that it may meet. Such reactions run where doses overlap, and are only analogues of those on a surface. The reaction was listed by rule, so the same pair may react faster in another way, and its molecules may never have been made. Each is taken as a monomer, though some, such as BH3 and many of Al's, dimerise. Formulas show which atoms are joined, and no multiple bonds.", "method": {"program": "PySCF 2.15.1, in Gaussian basis sets with density fitting. Elements beyond Kr have scalar-relativistic core potentials, and lighter ones no relativity.", "search": "The learned potential OrbMol-v2 searched each molecule's shapes, conformers and spins. It sought the path from random guesses with the bonds half made, and by drawing the free molecules together, and followed each saddle down on both sides. Isomers of one complex are taken to interconvert freely.", "structures": "The lowest few forms of each molecule and the lowest path's saddles were relaxed in ωB97X-D3(BJ), in def2-TZVP with def2-SVP on C and H. So were that path's intermediates, and the reactants' complex and the deepest one where the potential binds them by over 34 kJ/mol, in one whole spin. That functional also gave the harmonic vibrations (by finite differences), the dipoles, the Mayer bond orders and the Hirshfeld charges, whose free atoms are spherical, spin-restricted Hartree–Fock ones.", "energies": "Single points on those structures in def2-TZVPD, with no counterpoise correction. ωB97M-V is the main method, and each molecule has the spin that is lowest in it. Open shells are unrestricted, and so is a singlet saddle, pair's complex or molecule with a partly filled d shell, where ωB97X-D3(BJ) finds that lower. Those states were tested for stability only in that functional, from which the others start. The d⁰ molecules of Cr, Ru and Os were tested too, unless a doubt says otherwise, but are taken as open shells only where all four functionals prefer that by 8 kJ/mol or more, since exact exchange favours it. Other singlet molecules are restricted and untested. r²SCAN has no exact exchange, and usually puts barriers too low. Spin–orbit coupling is left out, but for the levels of free O, OH and halogen atoms, which are from separate first-order PBE0 runs in our DFT code.", "thermal_terms": "Ideal gases at 1 bar, of rigid rotors with unscaled harmonic vibrations, each in one conformer. The entropy of modes under about 100 cm⁻¹ is damped by Grimme's formula. All the methods share these terms."}, "known_errors": ["Against measurements on small molecules, ωB97M-V missed three of our five marks. Its reaction enthalpies are off by 7 kJ/mol on average (8%) in 27 cases with no transition metal, which passed, and by 20 (24%) in 14 with one, which missed. Its 16 rates of abstraction are off threefold on average, which passed. Its 12 other rates are off twentyfold, and their changes between like cases by 106%, which missed. The worst are its only two of transition metals: Ti(NMe2)4 with NH3 is ten million times too slow, for no known reason, and Fe(CO)4 with H2, which changes spin, 20,000 times too fast. Its 20 activation energies are off by 7 kJ/mol (42%), which missed. In that order CCSD(T), which lacks that Ti case, is off by 6%, 16%, elevenfold, eightfold and 21%. Four more cases have no calculated rate. Nearly all the rates are of silanes and germanes, and none is of Mo, W, Ru, Rh or Ir, nor of an exchange between centres, a silylation, an addition to an oxo or a transfer of O.", "In 47 random cases with a rate, most of them small, a separate search from other random starts gave one over ten times higher in 1 (2%), by 300,000 times, and over ten times lower in 2.", "DFT refines only the potential's lowest saddle for a stage, unless that fails. "], "molecules": {"Ru(C2H5)Cp(CO)": {"spin": "singlet", "charges_e": ["Ru +0.29"], "dipole_D": 2.5, "symmetry_number": 1}, "Cl2": {"spin": "singlet", "reacting_bonds": ["Cl–Cl 1.98 Å, order 1.10"], "charges_e": ["Cl -0.00"], "dipole_D": 0.0, "symmetry_number": 2}, "Ru(C2H5)CpCl2(CO)": {"spin": "singlet", "reacting_bonds": ["Ru–Cl 2.36 Å, order 0.88", "Ru–Cl 2.38 Å, order 0.89"], "charges_e": ["Ru +0.42"], "dipole_D": 7.76, "symmetry_number": 1}}, "the_parted_bond_in_the_product": "Cl–Cl 3.13 Å, order 0.00", "reaction_enthalpy_at_298_K_kJ_mol": {"ωB97M-V": -198.0, "PW6B95-D3(BJ)": -198.3, "PBE0-D3(BJ)": -196.3, "r²SCAN-D4": -219.2, "range": "22.9 kJ/mol, 11% of their mean size", "signs": "agree"}, "of_which_zero_point_kJ_mol": 12.7, "reaction_entropy_at_298_K_J_mol_K": -158.4, "ωB97M-V_reaction_free_energy_at_1_bar_kJ_mol": {"100 °C": -138.8, "200 °C": -123.0, "300 °C": -107.4, "400 °C": -92.0}, "doubts": ["A single product has to lose its energy in collisions, so at a reactor's low pressure the rate can be far lower, or the product may fall apart in another way."], "run_times": ["search over shapes, conformers and spins, with the learned potential OrbMol-v2, 3 runs (2 to 22 atoms): 12 to 151 s each on 4 vCPUs (AMD EPYC, Intel Xeon).", "ωB97X-D3(BJ) relaxations and vibrations, and single points in four functionals, in PySCF (20 atoms): 1,433 s on 8 vCPUs (AMD EPYC).", "ωB97X-D3(BJ) relaxations and vibrations, and single points in four functionals, in PySCF (2 atoms): 15 s on 4 vCPUs (Intel Xeon).", "ωB97X-D3(BJ) relaxations and vibrations, and single points in four functionals, in PySCF (22 atoms): 4,699 s on 16 vCPUs (AMD EPYC).", "search for a reaction's path, with the learned potential OrbMol-v2, 2 runs (22 atoms): 1,100 to 1,203 s each on 16 vCPUs (AMD EPYC).", "ωB97X-D3(BJ) saddle search and vibrations, and single points in four functionals, in PySCF (22 atoms): 9,244 s on 16 vCPUs (AMD EPYC)."]}